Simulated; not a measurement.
{"formula": "La5ZnSe4", "space_group": "I4/m", "property": "plasma frequency and Fermi velocity", "method": {"name": "r²SCAN+rVV10", "program": "The DFT code and BoltzTraP2 26.3.1", "known_error": "In our tests on 28 metals, its plasma frequencies missed the measured ones by 13% in the median and were mostly too high, most of all in the magnets Fe and FeSn, at 1.7 and 2.6 times the measured."}, "notes": ["BoltzTraP2 interpolated the bands from 112 irreducible k-points. The sums over the Fermi surface are at 300 K, without spin–orbit coupling. The plasma frequency is Drude's, unscreened. All electrons are taken to have one mean free path λ, which isn't calculated. Correlations that make electrons heavier are left out."], "structure": {"cell": {"a": 9.671, "c": 6.101}, "sites": [["La", "2a", 0, 0, 0], ["La", "8h", 0.1997, 0.3992, 0], ["Zn", "2b", 0, 0, 0.5], ["Se", "8h", 0.0994, 0.6981, 0]], "relaxed_in": "r²SCAN+rVV10", "starting_structure": "a guess, made by putting other elements into a known structure and scaling its cell"}, "values": {"plasma_frequency_eV": 2.2, "rms_fermi_velocity_1e5_m_per_s": 3.29, "resistivity_times_mean_free_path_1e-16_ohm_m2": 37.1, "lowest_plasma_frequency_eV": 2.1, "highest_plasma_frequency_eV": 2.25, "resistivity_times_mean_free_path_along_best_axis_1e-16_ohm_m2": 34.4, "resistivity_times_mean_free_path_along_worst_axis_1e-16_ohm_m2": 43.9}, "ground_state": {"method": "r²SCAN+rVV10", "program": "dft", "energy_above_hull_meV_per_atom": 12, "magnetic_order": "none"}, "notes_on_the_results": {"notes": ["The plasma frequency is 2.25 eV in the ab plane and 2.10 along c, with a root mean square of 2.20. On their own k-mesh, these sums have 0.49 states per eV and atom at the Fermi level.", "The resistivity times λ is 34.4 × 10⁻¹⁶ Ω m² in the ab plane and 43.9 along c, with a harmonic mean of 37.1."]}, "run_times": {"this_property": ["r²SCAN+rVV10 single point with band energies, 3 runs (10 atoms, 160 k-points): from 10 s (bands at 42 k-points) to 23 s (bands at 320 k-points) on 16 vCPUs (AMD EPYC), summing to 47 s.", "BoltzTraP2, band interpolation and Boltzmann transport, 2 runs (10 atoms, 6 bands): 2 s (112 irreducible k-points) and 3 s (42 irreducible k-points) on 4 vCPUs (Intel Xeon).", "Together these used 13 vCPU-minutes."]}}